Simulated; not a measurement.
{"formula": "RbSnBr2F", "space_group": "P2_1/m", "property": "Bader charges", "method": {"name": "r²SCAN+rVV10, with Bader's analysis of the density", "program": "our DFT code", "known_error": "In our tests on over 100 crystals, our DFT code's and VASP's mean charges of an element differed by 0.01 e in the median, and by about 0.3 e at most, in perchlorates, where our DFT code's match a calculation with all the electrons."}, "notes": ["A Bader charge is not an oxidation state: in a salt it's usually smaller, and in an alloy it also counts how the atoms share the space.", "Our own script averages the atoms' charges, and gives any maximum of the density on a bond between two like atoms of a non-metal or metalloid to those atoms.", "The values leave out spin–orbit coupling.", "The remaining notes are on the crystal's structure and ground state.", "The gap of a halide in r²SCAN+rVV10 is typically 25 to 35% too narrow, by our tests."], "structure": {"cell": {"a": 8.213, "b": 4.338, "c": 8.295, "beta": 107.65}, "sites": [["Rb", "2e", 0.1572, 0.25, 0.3663], ["Sn", "2e", 0.6386, 0.25, 0.1679], ["Br", "2e", 0.1424, 0.25, 0.8967], ["Br", "2e", 0.532, 0.25, 0.696], ["F", "2e", 0.8159, 0.25, 0.4033]], "relaxed_in": "r²SCAN+rVV10", "starting_structure": "a guess, made by putting other elements into another crystal's structure, and relaxing or resizing it with learned potentials"}, "values": {"mean_charges_e": {"Rb": 0.87, "Sn": 1.28, "Br": -0.68, "F": -0.8}, "mean_basin_volumes_Å3": {"Rb": 26.6, "Sn": 22.5, "Br": 37.6, "F": 16.5}}, "ground_state": {"method": "r²SCAN+rVV10", "program": "our DFT code", "energy_above_hull_meV_per_atom": 0, "magnetic_order": "none"}, "run_times": {"this_property": ["Our DFT code, r²SCAN+rVV10 single point with Bader charges (10 atoms, 140 k-points): 12 s on 16 vCPUs (Intel Xeon)."]}}